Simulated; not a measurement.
{"formula": "Ca2(PO4)Br", "space_group": "Pbcm", "property": "effective masses", "method": {"name": "r²SCAN without spin–orbit coupling or phonons, as the bare bands' conductivity masses, averaged over each edge's carriers at 300 K", "program": "The DFT code and BoltzTraP2 26.3.1", "known_error": "In our tests against HSE06 with spin–orbit coupling, r²SCAN's mean masses were 8% off for the electrons of 12 semiconductors and 13% off for the holes of nine, which were mostly too light."}, "notes": ["A carrier's mass is the harmonic mean over directions.", "The distance to the next band is the least at one k-point, among the states within 0.1 eV of the edge.", "Values are capped at 50 mₑ. A heavier mass is only rough, and the interpolation's noise can make it far too light.", "Coordinates of k are in the reciprocal axes of the conventional cell.", "The remaining notes are on the crystal's structure and ground state.", "The gap in r²SCAN is typically 20 to 30% too narrow, by our tests."], "caution": "Some of these results are doubtful; see the notes after them.", "structure": {"cell": {"a": 6.126, "b": 7.058, "c": 10.965}, "sites": [["Ca", "4c", 0.126, 0.25, 0], ["Ca", "4d", 0.3915, 0.5274, 0.25], ["P", "4c", 0.6272, 0.25, 0], ["O", "8e", 0.2255, 0.5773, 0.0222], ["O", "8e", 0.4759, 0.2319, 0.6135], ["Br", "4d", 0.0345, 0.8467, 0.25]], "relaxed_in": "r²SCAN", "starting_structure": "a guess, made by putting other elements into another crystal's structure, and relaxing or resizing it with learned potentials"}, "values": {"electron_mass_mₑ": 0.51, "electron_masses_by_direction_mₑ": {"along b": 0.45, "along a": 0.51, "along c": 0.59}, "electron_density_of_states_mass_mₑ": 0.5, "effective_density_of_conduction_states_at_300_K_per_cm3": 8.8e+18, "conduction_bottom_at": "Γ", "distance_to_the_next_conduction_band_eV": 0.6, "hole_mass_mₑ": 1.2, "hole_masses_by_direction_mₑ": {"along b": 0.42, "along c": "over 50", "along a": "over 50"}, "hole_density_of_states_mass_mₑ": 8.0, "effective_density_of_valence_states_at_300_K_per_cm3": 5.6e+20, "valence_top_at": "Γ", "distance_to_the_next_valence_band_eV": 0.0}, "ground_state": {"method": "r²SCAN", "program": "dft", "energy_above_hull_meV_per_atom": 0, "magnetic_order": "none"}, "notes_on_the_results": {"notes": ["Holes, whose edge lies at Γ: 0.42 mₑ along b, 78 along c and 110 along a, with a harmonic mean of 1.24. Their density-of-states mass, with all bands and valleys, is 7.95 mₑ. At the edge's own wavevector, the next band lies 0.05 eV lower. Among the states within 0.1 eV of the edge, that vertical distance falls to zero.", "With spin–orbit coupling the valence top is at the zone-boundary point k = (0.5, 0, 0), so the holes' masses may differ from these."]}, "run_times": {"this_property": ["r²SCAN single point with band energies, 6 runs (32 atoms, 24 k-points): from 20 s (bands at 30 k-points) to 75 s (bands at 320 k-points) on 16 vCPUs (Intel Xeon), summing to 5.5 min.", "BoltzTraP2, band interpolation and Boltzmann transport (32 atoms, 4 bands, 607 irreducible k-points): 10 s on 4 vCPUs (AMD EPYC).", "Together these used 89 vCPU-minutes."]}}